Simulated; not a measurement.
{"series": "Single impacts of Ar at 15 eV on Si(100), along the normal, aimed at point 1 of an evenly scattered sequence", "what_changes": "the surface's ending or coverage, and with it the atoms at the aim", "about": "These values are gathered from the members' own records, and the series may have further members that aren't given here. A pair of members is compared in the methods that have both. The methods disagree on it if two put it in opposite orders, each by more than any stated margin, and it's otherwise too close to tell if one is within that margin. Signs are counted likewise. A percentage is null where the mean size is within the margin. Agreement between methods doesn't show that they're right.", "quantities": [{"quantity": "the share of its energy that the projectile takes away, in %", "methods_and_checks": ["Each value is from one trajectory of a neutral atom into a slab at rest, by Born–Oppenheimer dynamics in VASP in the functional that is named. It hasn't been checked against measurements. The periodic cells are small, which can change what leaves and the damage. Such cells were tested against much larger ones with Ar, on a learned potential. Where either cell lost an atom off its top, both lost as many in about 70%. The counts of broken bonds differed by 28% of their mean. Bonds are judged by distance."], "members": [{"member": "Si(100)-(2×1), with one Br on each dimer atom", "note": "In r²SCAN: The Ar is reflected, and keeps 3.70 eV (24.7% of its energy). Nothing else leaves within 519 fs. Once relaxed, atoms of the slab that have moved by over 1 Å: 1 Br (it began 2.1 Å above the host's top). The furthest move is 4.04 Å. Bonds between its remaining atoms that are broken: 1 Si–Si and 1 Si–Br. New ones: 2 Si–Br (2.31 to 2.36 Å).", "r²SCAN": 24.7}, {"member": "Si(100)-(2×1), with one Cl on each dimer atom", "note": "It's left out, since a repeat in a larger cell keeps 28% less. In r²SCAN: Nothing else leaves within 597 fs. Its own record lists a doubt."}, {"member": "Si(100)-(2×1), with one F on each dimer atom", "note": "In r²SCAN: The Ar is reflected, and keeps 3.07 eV (20.5% of its energy). Nothing else leaves within 341 fs. No bond is left broken or new.", "r²SCAN": 20.5}, {"member": "Si(100)-(2×1), with one H on each dimer atom", "note": "In r²SCAN: The Ar is reflected, and keeps 0.70 eV (4.7% of its energy). Nothing else leaves within 561 fs. No bond is left broken or new.", "r²SCAN": 4.7}, {"member": "bare Si(100), with buckled dimers (p(2×2))", "note": "In r²SCAN: The Ar is reflected, and keeps 3.05 eV (20.3% of its energy). Nothing else leaves within 297 fs. Once relaxed, the slab's remaining atoms are within 1 Å of their places, and no bond between them is broken or new.", "r²SCAN": 20.3}, {"member": "bare Si(100), with buckled dimers (p(2×2)), after adding 10.2 Cl per nm²", "note": "In r²SCAN: The Ar is reflected, and keeps 0.81 eV (5.4% of its energy). Nothing else leaves within 643 fs. Once relaxed, atoms of the slab that have moved by over 1 Å: 1 Si and 1 Cl (the deepest began 2.3 Å beneath the host's top). The furthest move is 1.24 Å. Bonds between its remaining atoms that are broken: 1 Si–Si and 1 Si–Cl. New ones: 2 Si–Cl (2.13 to 2.43 Å). Its own record lists a doubt.", "r²SCAN": 5.4}, {"member": "bare Si(100), with buckled dimers (p(2×2)), after adding 13.5 F per nm²", "note": "In r²SCAN: The Ar is reflected, and keeps 0.95 eV (6.3% of its energy). Nothing else leaves within 320 fs. Once relaxed, atoms of the slab that have moved by over 1 Å: 2 Si and 6 F (the deepest began 0.5 Å beneath the host's top), of which 1 took a like atom's place (1 with no change of bonds, as when a group turns). The furthest move is 2.89 Å. Bonds between its remaining atoms that are broken: 2 Si–Si and 1 Si–F. New ones: 1 Si–Si and 1 Si–F (1.62 to 2.36 Å).", "r²SCAN": 6.3, "PBEsol": 6.4, "RPBE": 8.0}]}, {"quantity": "the projectile's greatest depth beneath the top layer of Si atoms, in Å", "methods_and_checks": ["Each value is from one trajectory of a neutral atom into a slab at rest, by Born–Oppenheimer dynamics in VASP in the functional that is named. It hasn't been checked against measurements. That layer's height is the one above which the slab at rest has about one such atom per 30 Å²."], "members": [{"member": "Si(100)-(2×1), with one Br on each dimer atom", "note": "Its highest Si, which is bonded to 3 Si and 1 Br, lies 0.0 Å above that layer, and its highest atom of any kind 2.1 Å.", "r²SCAN": -3.22}, {"member": "Si(100)-(2×1), with one Cl on each dimer atom", "note": "Its highest Si, which is bonded to 3 Si and 1 Cl, lies 0.0 Å above that layer, and its highest atom of any kind 1.9 Å. Its own record lists a doubt.", "r²SCAN": 1.16}, {"member": "Si(100)-(2×1), with one F on each dimer atom", "note": "Its highest Si, which is bonded to 3 Si and 1 F, lies 0.0 Å above that layer, and its highest atom of any kind 1.5 Å.", "r²SCAN": 1.84}, {"member": "Si(100)-(2×1), with one H on each dimer atom", "note": "Its highest Si, which is bonded to 3 Si and 1 H, lies 0.0 Å above that layer, and its highest atom of any kind 1.4 Å.", "r²SCAN": 1.2}, {"member": "bare Si(100), with buckled dimers (p(2×2))", "note": "Its highest Si, which is bonded to 3 Si, lies 0.0 Å above that layer, and its highest atom of any kind 0.0 Å.", "r²SCAN": 0.72}, {"member": "bare Si(100), with buckled dimers (p(2×2)), after adding 10.2 Cl per nm²", "note": "Its highest Si, which is bonded to 1 Si and 3 Cl, lies 2.8 Å above that layer, and its highest atom of any kind 3.8 Å. Its own record lists a doubt.", "r²SCAN": 0.15}, {"member": "bare Si(100), with buckled dimers (p(2×2)), after adding 13.5 F per nm²", "note": "Its highest Si, which is bonded to 2 Si and 2 F, lies 0.2 Å above that layer, and its highest atom of any kind 1.2 Å.", "r²SCAN": -1.53, "PBEsol": -1.49, "RPBE": -1.55}]}, {"quantity": "the greatest kinetic energy of any of the slab's atoms, in eV", "methods_and_checks": ["Each value is from one trajectory of a neutral atom into a slab at rest, by Born–Oppenheimer dynamics in VASP in the functional that is named. It hasn't been checked against measurements."], "members": [{"member": "Si(100)-(2×1), with one Br on each dimer atom", "r²SCAN": 6.77}, {"member": "Si(100)-(2×1), with one Cl on each dimer atom", "note": "Its own record lists a doubt.", "r²SCAN": 2.78}, {"member": "Si(100)-(2×1), with one F on each dimer atom", "r²SCAN": 1.7}, {"member": "Si(100)-(2×1), with one H on each dimer atom", "r²SCAN": 3.08}, {"member": "bare Si(100), with buckled dimers (p(2×2))", "r²SCAN": 1.63}, {"member": "bare Si(100), with buckled dimers (p(2×2)), after adding 10.2 Cl per nm²", "note": "Its own record lists a doubt.", "r²SCAN": 3.47}, {"member": "bare Si(100), with buckled dimers (p(2×2)), after adding 13.5 F per nm²", "r²SCAN": 4.53, "PBEsol": 4.66, "RPBE": 4.52}]}, {"quantity": "the potential energy at the step with the greatest force on the projectile, in eV", "methods_and_checks": ["Single points in VASP on structures from one r²SCAN trajectory for each member, counted from the slab at rest and the projectile far away. All the methods share those structures, and what an impact leaves is partly chance, so their agreement doesn't make a jump between members a trend. No such energy has been checked against a measurement."], "members": [{"member": "Si(100)-(2×1), with one Br on each dimer atom", "r²SCAN": 8.44, "r²SCAN+rVV10": 8.32, "PBEsol": 7.82, "RPBE": 8.62}, {"member": "Si(100)-(2×1), with one Cl on each dimer atom", "note": "Its own record lists a doubt.", "r²SCAN": 9.01, "r²SCAN+rVV10": 8.8, "PBEsol": 8.18, "RPBE": 9.48}, {"member": "Si(100)-(2×1), with one F on each dimer atom", "r²SCAN": 7.98, "r²SCAN+rVV10": 7.77, "PBEsol": 7.17, "RPBE": 8.52}, {"member": "Si(100)-(2×1), with one H on each dimer atom", "r²SCAN": 9.21, "r²SCAN+rVV10": 9.02, "PBEsol": 8.41, "RPBE": 9.65}, {"member": "bare Si(100), with buckled dimers (p(2×2))", "r²SCAN": 5.7, "r²SCAN+rVV10": 5.55, "PBEsol": 5.14, "RPBE": 6.13}, {"member": "bare Si(100), with buckled dimers (p(2×2)), after adding 10.2 Cl per nm²", "note": "Its own record lists a doubt.", "r²SCAN": 3.85, "r²SCAN+rVV10": 3.71, "PBEsol": 3.49, "RPBE": 4.17}, {"member": "bare Si(100), with buckled dimers (p(2×2)), after adding 13.5 F per nm²", "r²SCAN": 5.68, "r²SCAN+rVV10": 5.58, "PBEsol": 5.44, "RPBE": 6.05}], "agreement": {"margin": 0.2, "all methods": {"on_each_member's_sign": {"agree": 7, "disagree": 0}, "on_each_pair's_order": {"agree": 18, "disagree": 0, "too_close_to_tell": 3}}, "r²SCAN+rVV10 against r²SCAN": {"on_each_member's_sign": {"agree": 7, "disagree": 0}, "on_each_pair's_order": {"agree": 19, "disagree": 0, "too_close_to_tell": 2}, "mean_difference": -0.16, "mean_absolute_difference_as_percent_of_the_mean_size": 2.2, "mean_absolute_difference_in_changes_between_members_as_percent_of_their_mean_size": 2.2}, "PBEsol against r²SCAN": {"on_each_member's_sign": {"agree": 7, "disagree": 0}, "on_each_pair's_order": {"agree": 19, "disagree": 0, "too_close_to_tell": 2}, "mean_difference": -0.603, "mean_absolute_difference_as_percent_of_the_mean_size": 8.5, "mean_absolute_difference_in_changes_between_members_as_percent_of_their_mean_size": 11.4}, "RPBE against r²SCAN": {"on_each_member's_sign": {"agree": 7, "disagree": 0}, "on_each_pair's_order": {"agree": 18, "disagree": 0, "too_close_to_tell": 3}, "mean_difference": 0.393, "mean_absolute_difference_as_percent_of_the_mean_size": 5.5, "mean_absolute_difference_in_changes_between_members_as_percent_of_their_mean_size": 5.7}}}, {"quantity": "the lasting energy of the relaxed slab and of all that left it, in eV", "methods_and_checks": ["Single points in VASP on structures from one r²SCAN trajectory for each member, counted from the slab at rest and the projectile far away. All the methods share those structures, and what an impact leaves is partly chance, so their agreement doesn't make a jump between members a trend. No such energy has been checked against a measurement. The periodic cells are small, which can change what leaves and the damage. Such cells were tested against much larger ones with Ar, on a learned potential. Where either cell lost an atom off its top, both lost as many in about 70%. The counts of broken bonds differed by 28% of their mean. Bonds are judged by distance."], "members": [{"member": "Si(100)-(2×1), with one Br on each dimer atom", "note": "One k-point couples the damage to its periodic images, so each method's value includes +0.21 eV, by which a shifted 2×2 mesh changes r²SCAN's on the same structures.", "r²SCAN": 3.61, "r²SCAN+rVV10": 3.53, "PBEsol": 3.05, "RPBE": 3.66}, {"member": "Si(100)-(2×1), with one Cl on each dimer atom", "note": "It's left out, since a repeat in a larger cell disagrees on whether any bond is left broken. Its own record lists a doubt."}, {"member": "Si(100)-(2×1), with one F on each dimer atom", "note": "No bond is left broken or new."}, {"member": "Si(100)-(2×1), with one H on each dimer atom", "note": "No bond is left broken or new."}, {"member": "bare Si(100), with buckled dimers (p(2×2))", "note": "One k-point couples the damage to its periodic images, so each method's value includes +0.23 eV, by which a shifted 2×2 mesh changes r²SCAN's on the same structures.", "r²SCAN": 0.24, "r²SCAN+rVV10": 0.22, "PBEsol": 0.1, "RPBE": 0.39}, {"member": "bare Si(100), with buckled dimers (p(2×2)), after adding 10.2 Cl per nm²", "note": "One k-point couples the damage to its periodic images, so each method's value includes +0.01 eV, by which a shifted 2×2 mesh changes r²SCAN's on the same structures. Its own record lists a doubt.", "r²SCAN": 1.74, "r²SCAN+rVV10": 1.7, "PBEsol": 1.47, "RPBE": 1.75}, {"member": "bare Si(100), with buckled dimers (p(2×2)), after adding 13.5 F per nm²", "note": "One k-point couples the damage to its periodic images, so each method's value includes +0.00 eV, by which a shifted 2×2 mesh changes r²SCAN's on the same structures.", "r²SCAN": 1.87, "r²SCAN+rVV10": 1.95, "PBEsol": 1.78, "RPBE": 1.52}], "agreement": {"margin": 0.3, "all methods": {"on_each_member's_sign": {"agree": 3, "disagree": 0, "too_close_to_tell": 1}, "on_each_pair's_order": {"agree": 5, "disagree": 0, "too_close_to_tell": 1}}, "r²SCAN+rVV10 against r²SCAN": {"on_each_member's_sign": {"agree": 3, "disagree": 0, "too_close_to_tell": 1}, "on_each_pair's_order": {"agree": 5, "disagree": 0, "too_close_to_tell": 1}, "mean_difference": -0.015, "mean_absolute_difference_as_percent_of_the_mean_size": 2.9, "mean_absolute_difference_in_changes_between_members_as_percent_of_their_mean_size": 4.9}, "PBEsol against r²SCAN": {"on_each_member's_sign": {"agree": 3, "disagree": 0, "too_close_to_tell": 1}, "on_each_pair's_order": {"agree": 5, "disagree": 0, "too_close_to_tell": 1}, "mean_difference": -0.265, "mean_absolute_difference_as_percent_of_the_mean_size": 14.2, "mean_absolute_difference_in_changes_between_members_as_percent_of_their_mean_size": 15.0}, "RPBE against r²SCAN": {"on_each_member's_sign": {"agree": 3, "disagree": 0, "too_close_to_tell": 1}, "on_each_pair's_order": {"agree": 5, "disagree": 0, "too_close_to_tell": 1}, "mean_difference": -0.035, "mean_absolute_difference_as_percent_of_the_mean_size": 7.5, "mean_absolute_difference_in_changes_between_members_as_percent_of_their_mean_size": 15.0}}}]}